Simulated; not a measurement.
{"formula": "Mg10Zn3In3", "space_group": "P-62m", "property": "plasma frequency and Fermi velocity", "method": {"name": "r²SCAN", "program": "The DFT code and BoltzTraP2 26.3.1", "known_error": "In our tests on 28 metals, its plasma frequencies missed the measured ones by 13% in the median and were mostly too high, most of all in the magnets Fe and FeSn, at 1.7 and 2.6 times the measured."}, "notes": ["BoltzTraP2 interpolated the bands from 884 irreducible k-points. The sums over the Fermi surface are at 300 K, without spin–orbit coupling. The plasma frequency is Drude's, unscreened. All electrons are taken to have one mean free path λ, which isn't calculated. Correlations that make electrons heavier are left out."], "structure": {"cell": {"a": 8.295, "c": 5.726}, "sites": [["Mg", "3f", 0.2418, 0, 0], ["Mg", "3g", 0.7563, 0, 0.5], ["Mg", "4h", "1/3", "2/3", 0.243], ["Zn", "3f", 0.6003, 0, 0], ["In", "3g", 0.3973, 0, 0.5]], "relaxed_in": "r²SCAN", "starting_structure": "a guess, made by putting other elements into a known structure and scaling its cell"}, "values": {"plasma_frequency_eV": 4.69, "rms_fermi_velocity_1e5_m_per_s": 7.18, "resistivity_times_mean_free_path_1e-16_ohm_m2": 17.2, "lowest_plasma_frequency_eV": 4.64, "highest_plasma_frequency_eV": 4.72, "resistivity_times_mean_free_path_along_best_axis_1e-16_ohm_m2": 16.7, "resistivity_times_mean_free_path_along_worst_axis_1e-16_ohm_m2": 17.5}, "ground_state": {"method": "r²SCAN", "program": "dft", "energy_above_hull_meV_per_atom": 72, "magnetic_order": "none"}, "notes_on_the_results": {"notes": ["The plasma frequency is 4.72 eV in the ab plane and 4.64 along c, with a root mean square of 4.69. On their own k-mesh, these sums have 0.35 states per eV and atom at the Fermi level.", "The resistivity times λ is 17.5 × 10⁻¹⁶ Ω m² in the ab plane and 16.7 along c, with a harmonic mean of 17.2."]}, "run_times": {"this_property": ["r²SCAN single point with band energies, 9 runs (16 atoms, 175 k-points): from 9 s (bands at 35 k-points) to 67 s (bands at 320 k-points) on 16 vCPUs, summing to 5.3 min.", "BoltzTraP2, band interpolation and Boltzmann transport, 5 runs (16 atoms, 7 bands): from 6 s (35 irreducible k-points) to 16 s (884 irreducible k-points) on 4 vCPUs (Intel Xeon), summing to 52 s.", "Together these used 89 vCPU-minutes."]}}